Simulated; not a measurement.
{"formula": "Zr7Co2Se2", "space_group": "Imm2", "property": "altermagnetism and spin splitting", "method": {"name": "r²SCAN", "program": "dft", "known_error": "Its classing of a given order agreed with a second analysis for all 137 antiferromagnets in our tests, so it is as sure as the calculated order and structure."}, "caution": "The crystal's structure or ground state is in some doubt; see the notes after the results.", "structure": {"cell": {"a": 3.509, "b": 14.027, "c": 8.75}, "sites": [["Zr", "2a", 0, 0, 0], ["Zr", "4d", 0, 0.1282, 0.4199], ["Zr", "4d", 0, 0.3175, 0.6251], ["Zr", "4d", 0, 0.3543, 0.2621], ["Co", "4d", 0, 0.2406, 0.9346], ["Se", "2a", 0, 0, 0.67], ["Se", "2b", 0, 0.5, 0.7588]], "relaxed_in": "r²SCAN", "starting_structure": "a guess, made by putting other elements into another crystal's structure, and relaxing or resizing it with learned potentials"}, "values": {"is_altermagnet": false, "largest_spin_moment_within_a_sphere_μB": 0.4}, "ground_state": {"method": "r²SCAN", "program": "dft", "energy_above_hull_meV_per_atom": 9, "magnetic_order": "antiferromagnetic", "kind_of_order_is_decided_in_this_method": false}, "notes_on_the_results": {"notes": ["In the calculated order, spins are opposed in all of the Co–Co pairs at 3.51 Å and in half at 4.72 Å. The real crystal's pattern can be another.", "It isn't an altermagnet, since a translation takes one spin's atoms to the other's, which makes the two spins' bands the same at every k-point. None of the orders that were searched is one.", "The remaining notes are on the crystal's structure and ground state.", "The magnetic order is undecided, since the lowest states are too close to rank with confidence. DFT often gives a metal weak moments that the real one lacks, so this one's may not be real."]}}